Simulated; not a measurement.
{"material": "Fm-3m YB₁₂(110) on P-4m2 CdZnTe₂(100) [zincblende (110)]", "family": "metals on semiconductors and insulators", "design": {"substrate": "CdZnTe2", "film": "YB12", "fit": 1}, "method": "One abrupt interface between two stoichiometric slabs in vacuum, at 0 K, with the film strained to the substrate. Indices are on the axes of each space group's standard setting. Each crystal was relaxed beforehand in r²SCAN+rVV10 in VASP. The learned potential PET-MAD ranked its faces and endings, and with D3 chose the arrangement, and but for magnetic metals and some other magnets set the film's thinning and inner displacements and each slab's far face, which DFT holds as they are. r²SCAN+rVV10 in our DFT code (PAW, 480 eV, dipole correction) relaxed up to 6 Å on each side of the interface, and the same atoms of each slab alone, for up to three pairs of endings. The values are those of the pair with the highest work of separation less the cost of its two cuts, which is the potential's less what the bare slabs gain in DFT. Band edges are those of the unstrained bulk crystals in HSE06, plus any spin–orbit shift from r²SCAN in VASP, lined up by the atoms' potentials in each slab's middle, and followed to the interface along any field there.", "check_against_measurements": {"summary": "The barriers were compared with published measurements on 249 pairs, whatever face was measured and with a pair's two barriers related by its measured gap, and were 0.45 eV off for electrons and 0.53 for holes (root mean square), with the largest misses on wide gaps. Their differences between two substrates under one metal beat predicting none, though for electrons only narrowly without the gaps of over 5 eV, but those between two metals on one substrate didn't: they were 0.44 eV off against 0.38, though 70% of those measured at 0.2 eV or more had the right sign. The works were compared with those of 62 pairs, mostly from liquid drops on ceramics or glass and then raised by 28% (the median by which the solid metals' calculated surface energies exceed their liquids' measured surface tensions), and were 0.76 J/m² too high on average, most of all on nitrides, SiC and diamond, and their differences were worse than predicting none (1.04 against 0.54 J/m²). The dipole is unchecked. Where two metals' barriers were calculated to differ by 0.65 eV or more, the measured difference was typically a third of that, so a ranking of metals is the calculation's, and may not hold in real contacts. The 25 electron barriers that were calculated at 0.6 eV or less, with 1.5 eV or more for holes, were 0.5 eV too low on average. About a fifth of the library was added after this comparison: most of its magnets, ordered alloys and semimetals, every crystal of over 24 atoms, and those with Pr, Nd or a noble gas. Eleven electron barriers with those metals, seven of them Cr's, were then 0.77 eV off, or 0.43 without Cr on BN, which was 2.2 eV too low. Three more were stopped unfinished.", "properties": {"electron barrier": {"bar": "missed, with an error in a change of substrate of 0.63 eV, against a bar of 0.40 and 1.31 for predicting no change", "least_change_taken_as_resolved": "0.65 eV"}, "hole barrier": {"bar": "missed, with an error in a change of substrate of 0.80 eV, against a bar of 0.40 and 1.71 for predicting no change", "least_change_taken_as_resolved": "0.8 eV"}}, "failed": {"a barrier's change between two metals on one substrate": "an error of 0.44 eV, against a bar of 0.40 and 0.38 for predicting no change", "work of separation": "an error in a change of 1.04 J/m², against a bar of 0.45 and 0.54 for predicting no change"}}, "known_limit": "Against measurements of liquid metals on crystals with a gap, this method's works of separation did worse than predicting no change. They are those of ideal, clean faces, and can be many times the measured ones, above all on diamond, SiC and nitrides.", "warnings": ["Under this face, CdZnTe₂'s ordered cell has planes with unlike shares of Cd and Zn, where a random alloy's are alike. So its bare levels and the values belong to this ordering and ending, and needn't be the alloy's.", "CdZnTe₂ is a small ordered cell, which stands for a crystal whose mixed atoms are usually disordered. Its gap and band edges may differ from a random one's by a few tenths of an eV.", "Nothing tests how far the two crystals would react in time, or whether this interface could be grown. Other faces, endings or oxygen contents can give very different values."], "caution": "Some of these results are doubtful; see the notes after them.", "substrate": {"formula": "CdZnTe2", "space_group": "P-4m2", "lattice_lengths_A": [4.431, 4.431, 6.381], "face": "(100)", "cells_in_the_ending": 1, "outer_planes_before_relaxing": "CdTe, ZnTe at 2.2 Å", "on_the_relaxed_bare_face": "each element's outermost atom lies at a depth of 0.0 Å for Te, 0.7 Å for Cd and 2.3 Å for Zn", "hse06_gap_eV": 1.53, "r2scan_rvv10_gap_without_spin_orbit_coupling_eV": 1.36, "spin_orbit_coupling_included": true, "bare_ionisation_energy_eV": 5.32, "bare_electron_affinity_eV": 3.79}, "film": {"formula": "YB12", "space_group": "Fm-3m", "lattice_lengths_A": [7.488, 7.488, 7.488], "face": "(110)", "cells_in_the_ending": 1, "outer_planes_before_relaxing": "YB₂, B₅ at 0.9 Å, B₅ at 1.8 Å, YB₂ at 2.6 Å", "on_the_relaxed_bare_face": "each element's outermost atom lies at a depth of 0.0 Å for Y and 0.1 Å for B", "note": "The lattice lengths are the unstrained crystal's, and the bare levels the strained film's.", "bare_work_function_eV": 3.35}, "fit": "2 cells of YB₁₂(110) on 3 of CdZnTe₂(100), with [001] along [011], in 84.8 Å² and 164 atoms; the film is strained by +4.4% and +2.5% in the plane and −0.7% along its normal", "values": {"electron_barrier_eV": 0.73, "hole_barrier_eV": 0.8, "work_of_separation_J_per_m2": 1.13, "shortest_distance_across_A": 2.28, "interface_dipole_eV": -1.17}, "standard_errors": {"work_of_separation_J_per_m2": 0.04, "electron_barrier_eV": 0.08, "hole_barrier_eV": 0.08, "interface_dipole_eV": 0.85, "shortest_distance_across_A": 0.03}, "definitions": {"electron_barrier_eV": "The substrate's conduction edge less the Fermi level.", "hole_barrier_eV": "The Fermi level less the substrate's valence edge.", "work_of_separation_J_per_m2": "The energy to part the interface into two relaxed slabs, with the film still strained.", "shortest_distance_across_A": "The shortest distance between an atom of the substrate and one of the film.", "interface_dipole_eV": "How far joining raises the film's levels against the substrate's, from where a common vacuum level puts them.", "standard_errors": "Rough allowances for tied endings, a field in a slab, charge in r²SCAN's bands or a semimetal's gap on the k-mesh. They aren't statistical, and leave out the method's own error."}, "search": ["the learned potential PET-MAD, with D3's dispersion, relaxed 64 placings of 6 pairs of endings, and has a work of separation of 1.30 J/m² for this one", "CdZnTe₂ ends, before relaxing and in one cell of its face, in CdTe, ZnTe at 2.2 Å", "YB₁₂ ends, before relaxing and in one cell of its face, in YB₂, B₅ at 0.9 Å, B₅ at 1.8 Å, YB₂ at 2.6 Å", "CdZnTe₂'s indices are on its ordered cell's axes, and its (100) is the (110) face of its parent zincblende"], "other_endings": ["in the same DFT with CdZnTe₂ ending in ZnTe, CdTe at 2.2 Å and YB₁₂ ending in B₅, B₅ at 0.9 Å, YB₂ at 1.8 Å, B₅ at 2.7 Å, which ranks 0.26 J/m² behind: electron barrier 1.07 eV, hole barrier 0.46 eV, dipole +0.24 eV and work of separation 1.08 J/m², with a bare ionisation energy of 5.42 eV for CdZnTe₂, a bare work function of 5.21 eV for YB₁₂ and B–Zn nearest across (its joined cell's furthest atom, of Zn, moved 1.43 Å; less sure, for a rearranged joined cell)", "in the same DFT with YB₁₂ ending in B₅, B₅ at 0.9 Å, YB₂ at 1.8 Å, B₅ at 2.7 Å, which ranks 0.28 J/m² behind: electron barrier 0.90 eV, hole barrier 0.63 eV, dipole +0.52 eV and work of separation 1.06 J/m², with a bare work function of 5.21 eV for YB₁₂ and B–Cd nearest across (its joined cell's furthest atom, of Cd, moved 1.04 Å)", "another pair of endings ties with the first, in this ranking or in the potential's alone, so its values could have come first"], "bonding": "shortest distance across 2.28 Å (B–Cd, the film's atom first); contacts within 1.17 times their covalent radii and 0.7 Å of both atoms' shortest: B–Cd 8.3 per nm² at 2.28–2.66 Å, B–Te 2.4 per nm² at 2.28–2.36 Å, Y–Te 1.2 per nm² at 3.03 Å", "structure": {"cell_A": [[4.431, 6.381, 0.0], [-8.861, 6.381, 0.0], [0.0, 0.0, 44.8]], "symbols": "Zn Te Cd Te Zn Te Cd Te Zn Te Cd Te Zn Te Cd Te Zn Te Cd Te Zn Te Cd Te Zn Te Cd Te Zn Te Cd Te Zn Te Cd Te Zn Te Cd Te Zn Te Cd Te Zn Te Cd Te Zn Te Cd Te Zn Te Cd Te Zn Te Cd Te B B B B B B B B B B Y B B B B B B B B B B B B Y B B B B B B B B B B B B Y B B B B B B B B B B B B Y B B B B B B B B B B B B Y B B B B B B B B B B B B Y B B B B B B B B B B B B Y B B B B B B B B B B B B Y B B", "substrate_atoms": 60, "positions_from_the_learned_potential_A": [[-2.22, 9.16, 7.6], [-4.43, 8.03, 6.81], [-4.43, 6.47, 9.15], [-2.22, 11.1, 9.32], [-2.22, 9.57, 11.48], [-4.43, 8.11, 11.48], [-4.43, 6.38, 13.69], [-2.22, 11.03, 13.69], [-2.22, 9.57, 15.91], [-4.43, 8.11, 15.91], [-4.43, 6.38, 18.12], [-2.22, 11.03, 18.12], [-2.22, 9.57, 20.34], [-4.43, 8.11, 20.34], [-4.41, 6.6, 22.73], [-6.54, 4.74, 22.51], [-1.96, 9.77, 24.77], [-4.36, 8.49, 24.89], [-3.54, 6.93, 27.13], [-6.11, 5.24, 26.66], [-6.65, 9.16, 7.6], [-0.0, 1.64, 6.81], [0.0, 0.09, 9.15], [2.21, 4.72, 9.32], [2.22, 3.19, 11.48], [0.0, 1.73, 11.48], [0.0, 0.0, 13.69], [2.22, 4.65, 13.69], [2.22, 3.19, 15.91], [0.0, 1.73, 15.91], [0.0, 0.0, 18.12], [2.22, 4.65, 18.12], [2.22, 3.19, 20.34], [0.0, 1.73, 20.34], [-4.43, 12.68, 22.5], [2.17, 4.61, 22.61], [2.0, 3.08, 24.82], [-0.12, 1.54, 24.8], [-4.39, 12.48, 27.0], [1.86, 4.7, 27.03], [-2.22, 2.78, 7.6], [-0.0, 8.03, 6.81], [0.0, 6.47, 9.15], [-2.22, 4.72, 9.32], [-2.22, 3.19, 11.48], [-0.0, 8.11, 11.48], [0.0, 6.38, 13.69], [-2.22, 4.65, 13.69], [-2.22, 3.19, 15.91], [-0.0, 8.11, 15.91], [0.0, 6.38, 18.12], [-2.22, 4.65, 18.12], [-2.22, 3.19, 20.34], [-0.0, 8.11, 20.34], [0.01, 6.41, 22.59], [-2.26, 4.76, 22.37], [-2.28, 3.03, 24.32], [0.01, 8.01, 24.95], [-2.97, 2.65, 27.33], [-1.88, 4.97, 26.07], [1.16, 4.65, 37.83], [1.71, 7.89, 37.99], [-7.01, 7.67, 37.85], [-1.66, 3.04, 37.99], [-4.36, 11.47, 37.85], [1.63, 6.18, 37.33], [1.69, 2.93, 37.43], [-0.12, 3.7, 37.35], [2.92, 4.69, 37.44], [-7.62, 6.18, 37.19], [-0.68, 1.21, 36.34], [0.1, 5.41, 36.52], [-5.79, 9.65, 36.39], [-7.47, 6.09, 35.44], [1.55, 2.79, 35.52], [1.59, 6.06, 35.52], [3.01, 4.9, 35.54], [0.01, 3.77, 35.52], [-7.31, 7.65, 34.65], [1.52, 7.59, 34.68], [-4.45, 11.79, 34.66], [-1.44, 3.32, 34.68], [1.47, 4.43, 34.68], [-5.13, 9.18, 33.79], [0.04, 0.67, 33.79], [-1.43, 1.74, 33.79], [1.48, 4.43, 32.92], [1.51, 7.6, 32.88], [-7.35, 7.63, 32.87], [-1.44, 3.34, 32.88], [-4.43, 11.83, 32.89], [1.55, 6.05, 32.04], [1.49, 2.79, 32.04], [-0.0, 3.82, 32.03], [3.0, 4.96, 32.06], [-7.39, 6.03, 32.0], [-0.72, 1.21, 31.34], [0.03, 5.47, 31.28], [-5.84, 9.7, 31.28], [-7.48, 6.1, 30.24], [1.63, 2.88, 30.22], [1.47, 5.95, 30.24], [2.98, 4.83, 30.26], [0.08, 3.96, 30.21], [-7.2, 7.68, 29.42], [1.47, 7.52, 29.43], [-4.42, 11.71, 29.45], [-1.39, 3.42, 29.45], [1.54, 4.42, 29.35], [-5.11, 9.18, 28.7], [0.12, 0.69, 29.07], [-1.4, 1.76, 29.0], [-3.27, 7.84, 37.83], [-2.72, 11.08, 37.99], [-2.58, 4.48, 37.85], [-6.1, 6.23, 37.99], [0.07, 8.28, 37.85], [-2.81, 9.37, 37.33], [-2.74, 6.12, 37.43], [-4.55, 6.89, 37.35], [-1.51, 7.88, 37.44], [-3.19, 2.98, 37.19], [-5.12, 4.4, 36.34], [-4.33, 8.6, 36.52], [-1.36, 6.46, 36.39], [-3.04, 2.9, 35.44], [-2.88, 5.98, 35.52], [-2.84, 9.25, 35.52], [-1.42, 8.09, 35.54], [-4.42, 6.96, 35.52], [-2.88, 4.46, 34.65], [-2.91, 10.78, 34.68], [-0.02, 8.6, 34.66], [-5.87, 6.51, 34.68], [-2.96, 7.62, 34.68], [-0.7, 5.99, 33.79], [-4.39, 3.86, 33.79], [-5.86, 4.93, 33.79], [-2.94, 7.61, 32.92], [-2.92, 10.79, 32.87], [-2.93, 4.43, 32.87], [-5.88, 6.53, 32.89], [-0.0, 8.65, 32.87], [-2.89, 9.24, 32.04], [-2.96, 5.97, 32.03], [-4.44, 7.02, 32.08], [-1.43, 8.16, 32.01], [-2.94, 2.83, 32.02], [-5.16, 4.43, 31.28], [-4.4, 8.65, 31.27], [-1.41, 6.51, 31.27], [-2.96, 2.82, 30.3], [-2.81, 6.08, 30.22], [-2.96, 9.13, 30.24], [-1.49, 7.96, 30.17], [-4.39, 7.08, 30.3], [-2.8, 4.46, 29.47], [-2.98, 10.73, 29.5], [0.02, 8.5, 29.39], [-5.85, 6.6, 29.51], [-3.01, 7.6, 29.33], [-0.67, 5.98, 28.63], [-4.32, 3.8, 29.02], [-5.84, 4.86, 28.88]], "relaxed_positions_A": [[-2.22, 9.16, 7.6], [-4.43, 8.03, 6.81], [-4.43, 6.47, 9.15], [-2.22, 11.1, 9.32], [-2.22, 9.57, 11.48], [-4.43, 8.11, 11.48], [-4.43, 6.38, 13.69], [-2.22, 11.03, 13.69], [-2.22, 9.57, 15.91], [-4.43, 8.11, 15.91], [-4.43, 6.38, 18.12], [-2.22, 11.03, 18.12], [-2.22, 9.57, 20.34], [-4.43, 8.11, 20.34], [-4.44, 6.59, 22.73], [-6.56, 4.73, 22.55], [-2.01, 9.76, 24.84], [-4.39, 8.47, 24.9], [-3.48, 6.89, 27.1], [-6.1, 5.28, 26.74], [-6.65, 9.16, 7.6], [-0.0, 1.64, 6.81], [0.0, 0.09, 9.15], [2.21, 4.72, 9.32], [2.22, 3.19, 11.48], [0.0, 1.73, 11.48], [0.0, 0.0, 13.69], [2.22, 4.65, 13.69], [2.22, 3.19, 15.91], [0.0, 1.73, 15.91], [0.0, 0.0, 18.12], [2.22, 4.65, 18.12], [2.22, 3.19, 20.34], [0.0, 1.73, 20.34], [-4.44, 12.67, 22.51], [2.15, 4.62, 22.61], [1.98, 3.09, 24.8], [-0.14, 1.57, 24.76], [-4.42, 12.57, 26.99], [1.88, 4.7, 27.03], [-2.22, 2.78, 7.6], [-0.0, 8.03, 6.81], [0.0, 6.47, 9.15], [-2.22, 4.72, 9.32], [-2.22, 3.19, 11.48], [0.0, 8.11, 11.48], [0.0, 6.38, 13.69], [-2.22, 4.65, 13.69], [-2.22, 3.19, 15.91], [0.0, 8.11, 15.91], [0.0, 6.38, 18.12], [-2.22, 4.65, 18.12], [-2.22, 3.19, 20.34], [0.0, 8.11, 20.34], [0.0, 6.45, 22.63], [-2.27, 4.79, 22.33], [-2.3, 3.1, 24.32], [0.03, 8.09, 24.95], [-2.89, 2.8, 27.36], [-1.74, 5.1, 25.94], [1.16, 4.64, 37.82], [1.72, 7.88, 37.98], [-7.0, 7.65, 37.84], [-1.66, 3.02, 37.99], [-4.36, 11.45, 37.85], [1.63, 6.17, 37.32], [1.7, 2.92, 37.42], [-0.11, 3.69, 37.34], [2.93, 4.67, 37.44], [-7.61, 6.16, 37.19], [-0.68, 1.2, 36.34], [0.11, 5.4, 36.51], [-5.78, 9.64, 36.39], [-7.46, 6.07, 35.44], [1.56, 2.78, 35.52], [1.6, 6.04, 35.51], [3.01, 4.89, 35.53], [0.02, 3.76, 35.52], [-7.3, 7.64, 34.65], [1.53, 7.58, 34.67], [-4.44, 11.78, 34.65], [-1.43, 3.31, 34.67], [1.48, 4.42, 34.67], [-5.12, 9.17, 33.79], [0.04, 0.66, 33.79], [-1.42, 1.72, 33.79], [1.51, 4.4, 32.94], [1.51, 7.57, 32.89], [-7.37, 7.57, 32.83], [-1.43, 3.33, 32.88], [-4.39, 11.86, 32.84], [1.54, 6.02, 32.06], [1.47, 2.76, 32.02], [0.01, 3.83, 32.04], [3.02, 4.97, 32.05], [-7.32, 5.96, 31.96], [-0.75, 1.21, 31.33], [0.01, 5.47, 31.29], [-5.84, 9.7, 31.3], [-7.36, 6.0, 30.15], [1.63, 2.89, 30.22], [1.42, 5.92, 30.24], [2.97, 4.82, 30.25], [0.08, 4.0, 30.21], [-7.22, 7.69, 29.43], [1.44, 7.51, 29.45], [-4.44, 11.73, 29.45], [-1.39, 3.45, 29.46], [1.55, 4.4, 29.35], [-5.14, 9.18, 28.66], [0.1, 0.71, 29.08], [-1.43, 1.77, 29.04], [-3.27, 7.83, 37.82], [-2.71, 11.07, 37.98], [-2.57, 4.46, 37.84], [-6.09, 6.21, 37.99], [0.07, 8.26, 37.85], [-2.8, 9.36, 37.32], [-2.73, 6.11, 37.42], [-4.55, 6.88, 37.34], [-1.5, 7.86, 37.44], [-3.18, 2.97, 37.19], [-5.11, 4.39, 36.34], [-4.32, 8.59, 36.51], [-1.35, 6.45, 36.39], [-3.03, 2.88, 35.44], [-2.87, 5.97, 35.52], [-2.83, 9.23, 35.51], [-1.42, 8.08, 35.53], [-4.41, 6.95, 35.52], [-2.87, 4.45, 34.65], [-2.9, 10.77, 34.67], [-0.01, 8.59, 34.65], [-5.86, 6.5, 34.67], [-2.95, 7.61, 34.67], [-0.69, 5.98, 33.79], [-4.39, 3.85, 33.79], [-5.85, 4.91, 33.79], [-2.93, 7.59, 32.95], [-2.9, 10.77, 32.87], [-2.92, 4.4, 32.86], [-5.86, 6.52, 32.88], [0.02, 8.65, 32.86], [-2.88, 9.21, 32.04], [-2.95, 5.96, 32.05], [-4.42, 7.02, 32.07], [-1.42, 8.16, 32.02], [-2.91, 2.78, 32.02], [-5.12, 4.41, 31.28], [-4.42, 8.65, 31.3], [-1.42, 6.51, 31.29], [-2.89, 2.78, 30.29], [-2.81, 6.07, 30.24], [-3.02, 9.06, 30.22], [-1.5, 7.96, 30.19], [-4.35, 7.15, 30.28], [-2.83, 4.46, 29.49], [-3.04, 10.66, 29.51], [0.0, 8.52, 29.43], [-5.82, 6.65, 29.54], [-2.96, 7.55, 29.29], [-0.68, 5.99, 28.63], [-4.36, 3.82, 29.02], [-5.91, 4.9, 28.99]], "largest_force_eV_per_A": 0.071}, "notes_on_the_results": {"warnings": ["The joined cell has rearranged, moving an atom of Cd in CdZnTe₂ by 3.2 Å, and another search could end elsewhere."]}, "run_times": ["structure search with the learned potential PET-MAD and D3 (164 atoms): 873 s on 16 vCPUs (AMD EPYC).", "r²SCAN+rVV10 potentials and edges of a bulk crystal in our DFT code (4 atoms): 5 s on 16 vCPUs (AMD EPYC).", "HSE06 band edges of a bulk crystal in our DFT code (4 atoms): 8 s on 16 vCPUs (AMD EPYC).", "r²SCAN+rVV10 relaxation of a slab in our DFT code, 7 runs (60 to 164 atoms): 48 to 424 s each on 16 vCPUs (AMD EPYC, Intel Xeon).", "r²SCAN+rVV10 single point of a slab in our DFT code, 7 runs (60 to 164 atoms): 50 to 464 s each on 16 vCPUs (AMD EPYC, Intel Xeon)."]}